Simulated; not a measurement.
{"formula": "In4S3", "space_group": "Pnnm", "property": "phonon spectrum", "method": {"name": "harmonic phonons by finite displacements in r²SCAN+rVV10", "program": "The DFT code for the forces and phonopy 4.13 for the interpolation, with our own scripts for the force constants and sums", "known_error": "In our tests of r²SCAN on insulators without moments, the highest optical frequency at Γ, without any longitudinal shift, was typically 1.3% from the measured one (91 crystals) and the entropy at 298 K 1.2% (62), with nine in ten within about 6 and 4%, but one soft polar mode was 30% too low."}, "notes": ["The force constants are from frozen waves at 8 distinct wavevectors, on a superlattice that is at least 7 Å across.", "The LO–TO splitting is from Born charges and ε∞ found by perturbation theory with r²SCAN.", "On a superlattice under 10 Å across the displacements may be off by 5% or more, since it has few of the long waves on which they rest.", "The sums over the modes are given whether or not the crystal survives to each temperature, and leave out anharmonicity and thermal expansion.", "An instability between the calculated wavevectors could be missed, as could a weak one to a uniform strain.", "The Debye temperature is that of a Debye spectrum with the same mean frequency, and can lie far from the usual one, which rests on the sound waves.", "The dispersion's lines are in the reciprocal axes of the conventional cell, and run from Γ up to the wave that doubles the primitive cell. A point with * is interpolated, which is least sure for the lowest branches, and can make a real mode imaginary. At ζ = 0 the longitudinal modes have their shift for that direction. On a superlattice under 10 Å across, a low mode with * can be off by half or more, as one was in our test of HfVGe.", "Wavevectors q are in the reciprocal axes of the conventional cell."], "caution": "The crystal's structure or ground state is in some doubt; see the notes after the results.", "structure": {"cell": {"a": 12.132, "b": 14.986, "c": 3.9}, "sites": [["In", "4g", 0.0274, 0.1889, 0], ["In", "4g", 0.106, 0.4242, 0], ["In", "4g", 0.1412, 0.0288, 0], ["In", "4g", 0.1618, 0.7062, 0], ["S", "4g", 0.3394, 0.095, 0], ["S", "4g", 0.3368, 0.4242, 0], ["S", "4g", 0.3573, 0.766, 0]], "relaxed_in": "r²SCAN+rVV10", "starting_structure": "a guess, made by putting other elements into another crystal's structure, and relaxing or resizing it with learned potentials"}, "values": {"has_imaginary_modes": false, "highest_frequency_cm-1": 311, "optical_frequencies_at_gamma_cm-1": [28, 30, 30, 32, 33, 39, 40, 40, 42, 42, 43, 44, 44, 47, 49, 50, 50, 50, 53, 56, 60, 61, 61, 61, 62, 65, 66, 72, 73, 73, 80, 85, 89, 89, 95, 105, 106, 129, 131, 132, 137, 156, 159, 162, 173, 185, 186, 188, 192, 193, 194, 194, 197, 197, 199, 199, 214, 216, 217, 230, 236, 236, 237, 238, 239, 254, 255, 261, 264, 264, 264, 264, 265, 265, 270, 272, 276, 279, 287, 299, 299], "frequencies_at_zone_boundary_cm-1": {"q = (0, 1/2, 0)": [21, 21, 22, 22, 29, 29, 30, 30, 35, 35, 39, 39, 43, 43, 46, 46, 49, 49, 50, 50, 54, 54, 57, 57, 60, 60, 64, 64, 65, 65, 69, 69, 79, 79, 88, 88, 91, 91, 109, 109, 130, 130, 134, 134, 157, 157, 169, 169, 184, 184, 193, 193, 194, 194, 198, 198, 199, 199, 214, 214, 217, 217, 233, 233, 236, 236, 238, 238, 258, 258, 264, 264, 264, 264, 265, 265, 269, 269, 277, 277, 285, 285, 299, 299], "q = (1/2, 0, 0)": [22, 22, 24, 24, 30, 30, 37, 37, 37, 37, 40, 40, 42, 42, 44, 44, 51, 51, 51, 51, 53, 53, 54, 54, 60, 60, 60, 60, 64, 64, 72, 72, 81, 81, 88, 88, 91, 91, 100, 100, 131, 131, 134, 134, 161, 161, 180, 180, 187, 187, 192, 192, 193, 193, 194, 194, 194, 194, 207, 207, 223, 223, 232, 232, 235, 235, 239, 239, 256, 256, 263, 263, 264, 264, 265, 265, 272, 272, 277, 277, 295, 295, 297, 297], "q = (1/2, 1/2, 0)": [26, 26, 27, 27, 28, 28, 29, 29, 37, 37, 41, 41, 43, 43, 47, 47, 51, 51, 53, 53, 54, 54, 56, 56, 61, 61, 61, 61, 63, 63, 64, 64, 81, 81, 86, 86, 94, 94, 101, 101, 131, 131, 134, 134, 161, 161, 171, 171, 192, 192, 193, 193, 194, 194, 194, 194, 200, 200, 204, 204, 227, 227, 228, 228, 235, 235, 239, 239, 259, 259, 260, 260, 264, 264, 265, 265, 273, 273, 276, 276, 294, 294, 298, 298], "q = (1/2, 1/2, 1/2)": [29, 29, 44, 44, 45, 45, 50, 50, 51, 51, 53, 53, 57, 57, 60, 60, 60, 60, 65, 65, 65, 65, 68, 68, 70, 70, 71, 71, 86, 86, 91, 91, 104, 104, 106, 106, 112, 112, 113, 113, 133, 133, 136, 136, 156, 156, 173, 173, 185, 185, 188, 188, 197, 197, 197, 197, 209, 209, 215, 215, 234, 234, 236, 236, 245, 245, 247, 247, 257, 257, 259, 259, 265, 265, 267, 267, 278, 278, 285, 285, 302, 302, 310, 310], "q = (1/2, 0, 1/2)": [30, 30, 44, 44, 46, 46, 49, 49, 50, 50, 56, 56, 58, 58, 59, 59, 61, 61, 65, 65, 65, 65, 66, 66, 71, 71, 71, 71, 85, 85, 91, 91, 105, 105, 106, 106, 110, 110, 113, 113, 135, 135, 135, 135, 156, 156, 173, 173, 187, 187, 188, 188, 196, 196, 197, 197, 209, 209, 215, 215, 234, 234, 236, 236, 246, 246, 246, 246, 256, 256, 259, 259, 265, 265, 267, 267, 280, 280, 283, 283, 302, 302, 311, 311], "q = (0, 1/2, 1/2)": [30, 30, 43, 43, 44, 44, 50, 50, 53, 53, 54, 54, 59, 59, 61, 61, 62, 62, 62, 62, 64, 64, 66, 66, 68, 68, 70, 70, 85, 85, 95, 95, 102, 102, 106, 106, 112, 112, 113, 113, 134, 134, 136, 136, 162, 162, 164, 164, 187, 187, 188, 188, 197, 197, 198, 198, 208, 208, 215, 215, 235, 235, 235, 235, 244, 244, 248, 248, 257, 257, 259, 259, 264, 264, 267, 267, 279, 279, 284, 284, 302, 302, 310, 310], "q = (0, 0, 1/2)": [30, 30, 44, 44, 46, 46, 51, 51, 54, 54, 56, 56, 56, 56, 59, 59, 60, 60, 63, 63, 64, 64, 67, 67, 69, 69, 70, 70, 86, 86, 93, 93, 105, 105, 106, 106, 111, 111, 114, 114, 134, 134, 136, 136, 163, 163, 166, 166, 185, 185, 189, 189, 198, 198, 198, 198, 209, 209, 214, 214, 234, 234, 235, 235, 245, 245, 248, 248, 257, 257, 258, 258, 263, 263, 268, 268, 280, 280, 282, 282, 302, 302, 310, 310]}, "dispersion_cm-1": {"(ζ, 0, 0)": {"ζ = 0": [0, 0, 0, 28, 29, 30, 32, 33, 39, 40, 40, 41, 42, 43, 44, 44, 47, 49, 50, 51, 51, 53, 56, 60, 61, 61, 61, 62, 65, 66, 72, 73, 73, 80, 85, 89, 90, 95, 105, 106, 129, 131, 131, 137, 159, 162, 173, 185, 185, 186, 188, 193, 193, 194, 194, 197, 198, 199, 199, 214, 217, 229, 230, 236, 236, 237, 238, 239, 254, 255, 264, 264, 264, 264, 265, 265, 269, 272, 276, 279, 287, 296, 299, 299], "ζ = 1/4*": [13, 13, 24, 27, 30, 30, 32, 36, 38, 39, 40, 40, 40, 40, 43, 45, 46, 50, 52, 52, 52, 53, 55, 59, 60, 61, 62, 62, 64, 65, 69, 74, 76, 81, 85, 89, 89, 96, 99, 106, 129, 132, 132, 136, 160, 162, 176, 184, 184, 188, 191, 192, 193, 193, 195, 195, 197, 197, 203, 211, 219, 228, 230, 235, 235, 236, 239, 239, 255, 255, 263, 264, 264, 264, 265, 265, 271, 272, 276, 278, 289, 296, 298, 299], "ζ = 1/2": [22, 22, 24, 24, 30, 30, 37, 37, 37, 37, 40, 40, 42, 42, 44, 44, 51, 51, 51, 51, 53, 53, 54, 54, 60, 60, 60, 60, 64, 64, 72, 72, 81, 81, 88, 88, 91, 91, 100, 100, 131, 131, 134, 134, 161, 161, 180, 180, 187, 187, 192, 192, 193, 193, 194, 194, 194, 194, 207, 207, 223, 223, 232, 232, 235, 235, 239, 239, 256, 256, 263, 263, 264, 264, 265, 265, 272, 272, 277, 277, 295, 295, 297, 297]}, "(0, ζ, 0)": {"ζ = 0": [0, 0, 0, 28, 29, 30, 32, 33, 39, 40, 41, 42, 43, 44, 44, 47, 47, 49, 50, 50, 51, 53, 56, 61, 61, 61, 61, 62, 65, 66, 72, 73, 73, 80, 85, 89, 93, 95, 105, 109, 129, 131, 132, 137, 156, 159, 162, 173, 185, 187, 193, 193, 194, 194, 197, 197, 199, 199, 214, 214, 216, 217, 230, 236, 236, 237, 238, 239, 254, 261, 264, 264, 264, 264, 265, 265, 268, 270, 276, 279, 283, 287, 299, 299], "ζ = 1/4*": [11, 12, 16, 28, 28, 29, 29, 33, 38, 39, 39, 42, 42, 43, 45, 47, 47, 49, 50, 50, 51, 53, 55, 60, 60, 61, 62, 62, 65, 66, 69, 71, 75, 83, 84, 89, 92, 93, 106, 110, 129, 131, 133, 136, 157, 158, 165, 172, 184, 186, 193, 193, 194, 194, 197, 198, 199, 199, 214, 214, 216, 217, 231, 236, 236, 236, 238, 239, 255, 260, 264, 264, 264, 264, 265, 265, 268, 270, 276, 279, 283, 286, 299, 299], "ζ = 1/2": [21, 21, 22, 22, 29, 29, 30, 30, 35, 35, 39, 39, 43, 43, 46, 46, 49, 49, 50, 50, 54, 54, 57, 57, 60, 60, 64, 64, 65, 65, 69, 69, 79, 79, 88, 88, 91, 91, 109, 109, 130, 130, 134, 134, 157, 157, 169, 169, 184, 184, 193, 193, 194, 194, 198, 198, 199, 199, 214, 214, 217, 217, 233, 233, 236, 236, 238, 238, 258, 258, 264, 264, 264, 264, 265, 265, 269, 269, 277, 277, 285, 285, 299, 299]}, "(0, 0, ζ)": {"ζ = 0": [0, 0, 0, 28, 29, 30, 32, 33, 40, 40, 41, 42, 43, 44, 44, 44, 47, 49, 50, 50, 51, 54, 56, 60, 61, 61, 61, 62, 65, 66, 72, 73, 73, 80, 85, 89, 89, 95, 105, 106, 129, 131, 131, 137, 156, 159, 162, 173, 185, 186, 188, 193, 194, 194, 197, 197, 199, 199, 213, 214, 216, 217, 230, 236, 237, 238, 239, 253, 254, 255, 261, 264, 264, 264, 265, 265, 270, 272, 276, 279, 287, 297, 299, 299], "ζ = 1/4*": [26, 29, 30, 32, 33, 34, 39, 42, 43, 45, 46, 47, 51, 51, 52, 54, 55, 58, 59, 63, 66, 72, 72, 75, 76, 76, 76, 76, 83, 86, 89, 89, 90, 91, 92, 93, 96, 98, 99, 99, 130, 130, 132, 133, 161, 161, 167, 170, 183, 187, 190, 192, 192, 197, 198, 199, 208, 208, 211, 214, 223, 223, 227, 230, 248, 251, 252, 254, 255, 256, 258, 260, 262, 265, 265, 267, 272, 276, 282, 283, 287, 288, 298, 304], "ζ = 1/2": [30, 30, 44, 44, 46, 46, 51, 51, 54, 54, 56, 56, 56, 56, 59, 59, 60, 60, 63, 63, 64, 64, 67, 67, 69, 69, 70, 70, 86, 86, 93, 93, 105, 105, 106, 106, 111, 111, 114, 114, 134, 134, 136, 136, 163, 163, 166, 166, 185, 185, 189, 189, 198, 198, 198, 198, 209, 209, 214, 214, 234, 234, 235, 235, 245, 245, 248, 248, 257, 257, 258, 258, 263, 263, 268, 268, 280, 280, 282, 282, 302, 302, 310, 310]}}, "density_of_states": {"bin_width_cm-1": 20, "percent_of_modes": [0, 7, 16, 12, 8, 4, 5, 1, 4, 10, 5, 5, 8, 9, 5, 2]}, "mean_frequency_cm-1": 148, "mean_frequency_by_element_cm-1": {"In": 98, "S": 214}, "debye_temperature_of_the_mean_frequency_K": 283, "widest_gap_cm-1": 19, "branch_groups": [{"branches": 40, "range_cm-1": [0, 114], "kinetic_energy_percent": {"In": 89, "S": 11}}, {"branches": 4, "range_cm-1": [129, 137], "kinetic_energy_percent": {"In": 83, "S": 17}}, {"branches": 40, "range_cm-1": [156, 311], "kinetic_energy_percent": {"S": 77, "In": 23}}], "zero_point_energy_meV_per_atom": 27.5, "vibrational_free_energy_meV_per_atom": {"50 K": 26, "100 K": 20, "200 K": -6, "298 K": -42, "600 K": -196, "1000 K": -460}, "vibrational_entropy_J_per_K_mol_atoms": {"50 K": 7.5, "100 K": 16.9, "200 K": 30.7, "298 K": 39.9, "600 K": 56.8, "1000 K": 69.4}, "isochoric_heat_capacity_J_per_K_mol_atoms": {"50 K": 10.2, "100 K": 17.0, "200 K": 22.2, "298 K": 23.6, "600 K": 24.6, "1000 K": 24.8}, "isochoric_specific_heat_at_298_K_J_per_g_K": 0.297, "mean_on_site_force_constant_N_per_m": {"In": 96, "S": 95}, "rms_displacement_along_one_axis_at_298_K_Å": {"In": 0.142, "S": 0.121}, "rms_displacement_along_one_axis_at_0_K_Å": {"In": 0.047, "S": 0.056}, "rms_displacement_by_axis_at_298_K_Å": {"In": {"a": 0.134, "b": 0.149, "c": 0.143}, "S": {"a": 0.127, "b": 0.13, "c": 0.106}}}, "ground_state": {"method": "r²SCAN+rVV10", "program": "dft", "energy_above_hull_meV_per_atom": 21, "magnetic_order": "none"}, "notes_on_the_results": {"notes": ["The optical frequencies at Γ are without the shift of the longitudinal modes, which takes none above the highest.", "The zone's boundary is listed only where a wave doubles the cell. The softest mode there has 84% of its kinetic energy on In and 16% on S, and moves the atoms mostly along a.", "The remaining notes are on the crystal's structure and ground state.", "At its size, the gap in r²SCAN+rVV10 is typically 20 to 40% too narrow, by our tests, and can be under half the real one."]}, "run_times": {"this_property": ["r²SCAN+rVV10 single point, 115 runs: from 31 s (28 atoms, 96 k-points) to 4.0 min (56 atoms, 48 k-points) on 16 vCPUs, summing to 4.0 h.", "r²SCAN DFPT permittivity and Born charges with their ground state (28 atoms, 56 k-points, 260-point k-mesh for the density and further k-points of its own for the field's response): 6.4 min on 16 vCPUs (AMD EPYC).", "phonopy, phonon spectrum and thermal properties from given force constants (28 atoms): 4 s on 4 vCPUs (AMD EPYC).", "phonopy, phonon density of states from given force constants (28 atoms): 3 s on 4 vCPUs (AMD EPYC).", "phonopy, phonon dispersion from given force constants (28 atoms): 2 s on 4 vCPUs (AMD EPYC).", "Together these used 65 vCPU-hours."]}}